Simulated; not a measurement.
{"formula": "LaRhGeSi", "space_group": "P2_1/m", "property": "plasma frequency and Fermi velocity", "method": {"name": "r²SCAN", "program": "The DFT code and BoltzTraP2 26.3.1", "known_error": "In our tests on 28 metals, its plasma frequencies missed the measured ones by 13% in the median and were mostly too high, most of all in the magnets Fe and FeSn, at 1.7 and 2.6 times the measured."}, "notes": ["BoltzTraP2 interpolated the bands from 2720 irreducible k-points. The sums over the Fermi surface are at 300 K, without spin–orbit coupling. The plasma frequency is Drude's, unscreened. All electrons are taken to have one mean free path λ, which isn't calculated. Correlations that make electrons heavier are left out."], "structure": {"cell": {"a": 4.52, "b": 4.197, "c": 8.518, "beta": 101.49}, "sites": [["La", "2e", 0.088, 0.25, 0.1998], ["Rh", "2e", 0.3731, 0.25, 0.6006], ["Ge", "2e", 0.4486, 0.25, 0.9058], ["Si", "2e", 0.8314, 0.25, 0.5098]], "relaxed_in": "r²SCAN", "starting_structure": "a guess, made by putting other elements into another crystal's structure, and relaxing or resizing it with learned potentials"}, "values": {"plasma_frequency_eV": 2.7, "rms_fermi_velocity_1e5_m_per_s": 3.26, "resistivity_times_mean_free_path_1e-16_ohm_m2": 25.2, "lowest_plasma_frequency_eV": 2.63, "highest_plasma_frequency_eV": 2.77, "resistivity_times_mean_free_path_along_best_axis_1e-16_ohm_m2": 23.8, "resistivity_times_mean_free_path_along_worst_axis_1e-16_ohm_m2": 27.1}, "ground_state": {"method": "r²SCAN", "program": "dft", "energy_above_hull_meV_per_atom": 0, "magnetic_order": "none"}, "notes_on_the_results": {"notes": ["The plasma frequency is 2.77 eV at 17° from the normal to the bc plane, 2.69 along b and 2.63 at 17° from c, with a root mean square of 2.70. On their own k-mesh, these sums have 0.52 states per eV and atom at the Fermi level.", "The resistivity times λ is 23.8 × 10⁻¹⁶ Ω m² at 9° from a, 24.9 along b and 27.1 at 9° from the normal to the ab plane, with a harmonic mean of 25.2."]}, "run_times": {"this_property": ["r²SCAN single point with band energies, 8 runs (8 atoms, 320 k-points): from 10 s (bands at 144 k-points) to 45 s (bands at 1,360 k-points) on 16 vCPUs (AMD EPYC), summing to 2.9 min.", "BoltzTraP2, band interpolation and Boltzmann transport, 4 runs (8 atoms, 4 bands): from 3 s (144 irreducible k-points) to 28 s (2,720 irreducible k-points) on 4 vCPUs (Intel Xeon), summing to 41 s.", "Together these used 49 vCPU-minutes."]}}